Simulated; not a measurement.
{"property": "segregation of a dopant, solute or vacancy to a planar fault", "host": "GaAs", "host_structure": "zinc-blende", "fault": "coherent twin boundary on (1 1 1)", "guest": "N on a site of As, neutral", "series": ["Guests on sites of As at the coherent twin boundary on (1 1 1) in zinc-blende GaAs"], "definition": "A segregation energy is that of the cell with the guest at a site, less that with it at the reference, 7.8 Å from the fault's middle. A negative one means that the fault binds the guest. The twin is a rotated one, which keeps the crystal's polarity. The record is for this charge alone, which needn't be the stable one.", "method": "r²SCAN in VASP 6.6.1, with plane waves and PAW, in a fixed periodic cell of 240 sites, in which the faults lie 16 Å apart and the guest 13.9 Å from its images. The learned potential PET-MAD, which knows no charge, relaxed 20 starts, with the guest or its neighbours pushed off each site. r²SCAN relaxed every atom, from each ideal site, shaken and without symmetry. It took the PAW files As, Ga and N, and our own optimiser moved the atoms. Any Bader charges are critic2's, on VASP's grid, and any moments are within the PAW spheres. The plane waves had a cutoff of 500 eV, with Gaussian smearing of 0.01 eV, and energies are taken to zero width. The k-mesh was 2×2×1, shifted off Γ. Each final structure was run with and without spin, unless it had closed shells and a gap of over 0.4 eV, and the lower state kept. HSE06 and PBEsol repeated the main sites as single points on r²SCAN's structures, at 500 and 500 eV. The structures were scaled by 1.002 for PBEsol, which brings the pure host to that functional's own volume. HSE06 began from r²SCAN's spin, at the one k-point (¼, ¼, ¼) and with a coarser grid for the orbitals, and its energies add r²SCAN's change from those to its own mesh and grid. There is no spin–orbit coupling, and no vibration or temperature. Neighbours are listed out to 3.00 Å, or to 1.22 times the nearest one's distance if that is more. The clean fault's and the perfect crystal's values are from smaller cells, with their own meshes and cutoffs.", "known_errors": "No segregation energy has been checked against a measurement. Wider or longer cells moved ten guests' energies by 0.003 eV (3%) on average, and at most by 0.019. A search with about three times the starts, and harder shakes, changed one of 32 cases drawn at random by over 0.01 eV: an interstitial H, by 0.08. None of those guests had a lone pair. Any checks and tests that are quoted were made in another program, our DFT code, on like cells. On 33 cases in semiconductors, the two programs' segregation energies differed on average by 0.005 eV (2%) in r²SCAN and 0.004 (2%) in HSE06, and at most by 0.04 of 1.5 eV.", "segregation_energy_on_the_site_nearest_the_fault's_middle_eV": {"r2SCAN": 0.015, "HSE06": 0.005, "PBEsol": 0.004}, "agreement": "A method is within 0.01 of zero, so the sign is unsure. They span 0.011, or 137% of their mean size.", "lowest_site_near_the_fault": {"height_ang": 4.51, "segregation_energy_eV": {"r2SCAN": 0.005, "HSE06": 0.004, "PBEsol": 0.004}}, "sites": [{"height_ang": 1.23, "segregation_energy_eV": {"r2SCAN": 0.015, "HSE06": 0.005, "PBEsol": 0.004}, "r2SCAN": {"without_the_guest": {"stacking": "hexagonal", "neighbours_ang": "3 Ga at 2.456, 1 Ga at 2.469"}, "neighbours_ang": "3 Ga at 2.073, 1 Ga at 2.080", "move_off_the_site_ang": 0.0, "bader_charge_e": -1.4, "gap_on_a_mesh_that_misses_the_band_edges_eV": 1.37}}, {"height_ang": -2.06, "segregation_energy_eV": {"r2SCAN": 0.01, "HSE06": 0.009, "PBEsol": 0.009}, "r2SCAN": {"without_the_guest": {"stacking": "cubic", "neighbours_ang": "4 Ga at 2.457"}, "neighbours_ang": "1 Ga at 2.070, 3 Ga at 2.075", "move_off_the_site_ang": 0.01, "bader_charge_e": -1.4, "gap_on_a_mesh_that_misses_the_band_edges_eV": 1.35}}, {"height_ang": 4.51, "segregation_energy_eV": {"r2SCAN": 0.005, "HSE06": 0.004, "PBEsol": 0.004}, "r2SCAN": {"without_the_guest": {"stacking": "cubic", "neighbours_ang": "4 Ga at 2.455"}, "neighbours_ang": "1 Ga at 2.070, 3 Ga at 2.075", "move_off_the_site_ang": 0.0, "bader_charge_e": -1.4, "gap_on_a_mesh_that_misses_the_band_edges_eV": 1.37}}, {"height_ang": -5.33, "segregation_energy_eV": {"r2SCAN": -0.001}, "r2SCAN": {"without_the_guest": {"stacking": "cubic", "neighbours_ang": "4 Ga at 2.456"}, "neighbours_ang": "2 Ga at 2.072, 2 Ga at 2.075", "move_off_the_site_ang": 0.0, "bader_charge_e": -1.4, "gap_on_a_mesh_that_misses_the_band_edges_eV": 1.36}}, {"height_ang": 7.78, "role": "the reference", "stands_at_eV": 0.0, "r2SCAN": {"without_the_guest": {"stacking": "cubic", "neighbours_ang": "4 Ga at 2.456"}, "neighbours_ang": "4 Ga at 2.075", "move_off_the_site_ang": 0.0, "bader_charge_e": -1.4, "gap_on_a_mesh_that_misses_the_band_edges_eV": 1.36}}], "change_in_the_fault's_energy_for_each_percent_of_those_sites_mJ_per_m2": {"about": "It's an estimate for dilute guests spread at random, with no segregation. One part sums the energies on the 3 atomic planes of As nearest the fault, and is uncertain by about 0.2, from the reference alone. The other is from the fault's own stress, as each per cent changes the lattice by −0.211%, taken as alike along all axes.", "r2SCAN": -0.4, "its_parts": {"from_the_sites": 0.3, "from_the_lattice": -0.8}}, "relaxation_volume_at_the_reference_from_the_cell's_pressure_r2SCAN_ang3": -29.0, "clean_fault_r2SCAN": {"energy_mJ_per_m2": 24.1, "expansion_along_the_normal_ang": 0.014, "volume_for_each_site_ang3": 22.83}, "perfect_crystal_r2SCAN": {"space_group": "F-43m (216)", "unstrained_cell_to_which_the_indices_refer": {"a_ang": 5.672, "b_ang": 5.672, "c_ang": 5.672, "alpha": 90.0, "beta": 90.0, "gamma": 90.0}, "bulk_modulus_at_fixed_shape_and_sites_GPa": 74, "unstrained_gap_on_its_own_denser_mesh_eV": 0.98}, "structures_r2SCAN": {"about": "The atoms are those nearest the guest, in Å from it, with z along the fault's normal.", "cell_ang": [[12.032, -6.947, 0.0], [0.0, 13.893, 0.0], [0.0, 0.0, 32.775]], "at_a_height_of_1.23_ang": ["N 0.000 0.000 0.000", "Ga 1.694 0.977 0.685", "Ga 0.001 -1.956 0.686", "Ga -1.694 0.978 0.686", "Ga 0.001 0.000 -2.080", "As 1.949 1.124 3.173", "As 0.001 -2.249 3.173", "As -1.947 1.125 3.173", "As -1.960 -3.375 0.000", "As -1.953 1.128 -3.186", "As -3.903 -0.011 0.000", "As 1.955 1.128 -3.186", "As 1.944 3.386 0.000", "As 0.001 -2.257 -3.186", "As -1.942 3.387 0.000", "As 3.904 -0.010 0.000", "As 1.962 -3.376 0.000"], "at_the_reference": ["N 0.000 0.000 0.000", "Ga 0.000 0.001 -2.072", "Ga 1.695 0.980 0.688", "Ga -0.001 -1.959 0.688", "Ga -1.696 0.980 0.688", "As 1.948 1.126 3.175", "As -1.950 -1.125 -3.175", "As -0.001 -2.249 3.176", "As -1.949 1.126 3.175", "As 1.950 -1.125 -3.176", "As 0.000 2.253 -3.176", "As 3.905 -0.001 -0.001", "As -1.956 -3.381 -0.001", "As 1.955 -3.381 -0.001", "As -3.906 -0.001 -0.001", "As 1.951 3.385 -0.001", "As -1.952 3.385 -0.001"]}, "run_times": ["r²SCAN relaxation of the perfect crystal, in VASP (2 atoms): 119 s on 16 vCPUs (AMD EPYC).", "r²SCAN relaxation of a fault, with single points of it and of the perfect crystal, in VASP (20 atoms): 1,407 s on 32 vCPUs (AMD EPYC).", "a search of a guest's sites and forms on the learned potential PET-MAD (240 atoms): 111 s on 16 vCPUs (AMD EPYC).", "r²SCAN runs of the wide cell without a guest, in VASP, 2 runs (240 atoms): 1,555 to 3,618 s each on 32 vCPUs (AMD EPYC).", "r²SCAN relaxation and single point of a guest at one site, in VASP, 5 runs (240 atoms): 4,933 to 9,925 s each on 32 vCPUs (AMD EPYC, Intel Xeon).", "HSE06 single points on r²SCAN's structures, in VASP, 4 runs (240 atoms): 5,839 to 11,388 s each on 32 vCPUs (AMD EPYC).", "PBEsol search for the perfect crystal's volume, in VASP (2 atoms): 22 s on 16 vCPUs (Intel Xeon).", "PBEsol single points on r²SCAN's structures, in VASP, 4 runs (240 atoms): 912 to 1,563 s each on 32 vCPUs (AMD EPYC, Intel Xeon)."]}